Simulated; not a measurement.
{"series": "Single impacts of Ar at 50 eV on Si(100)-(2×1), with one F on each dimer atom, at 75° from the normal", "what_changes": "the aim, and with it the azimuth", "about": "These values are gathered from the members' own records, and the series may have further members that aren't given here. A pair of members is compared in the methods that have both. The methods disagree on it if two put it in opposite orders, each by more than any stated margin, and it's otherwise too close to tell if one is within that margin. Signs are counted likewise. A percentage is null where the mean size is within the margin. Agreement between methods doesn't show that they're right.", "quantities": [{"quantity": "the share of its energy that the projectile takes away, in %", "methods_and_checks": ["Each value is from one trajectory of a neutral atom into a slab at rest, by Born–Oppenheimer dynamics in VASP in the functional that is named. It hasn't been checked against measurements. The periodic cells are small, which can change what leaves and the damage. Such cells were tested against much larger ones with Ar, on a learned potential. Where either cell lost an atom off its top, both lost as many in about 70%. The counts of broken bonds differed by 28% of their mean. Bonds are judged by distance."], "members": [{"member": "point 1 of an evenly scattered sequence", "note": "In r²SCAN: The Ar is reflected, and keeps 22.31 eV (44.6% of its energy). Knocked clear, but skimming along the surface, with its fate open: SiF. Once relaxed, atoms of the slab that have moved by over 1 Å: 2 F (the deepest began 1.5 Å above the host's top). The furthest move is 10.63 Å. Bonds between its remaining atoms that are broken: 1 Si–F and 1 Si–Si. New ones: 2 Si–F (1.77 Å). Its own record lists a doubt.", "r²SCAN": 44.6}, {"member": "point 2 of an evenly scattered sequence", "note": "In r²SCAN: The Ar is reflected, and keeps 42.52 eV (85.0% of its energy). Nothing else leaves within 547 fs. Once relaxed, atoms of the slab that have moved by over 1 Å: 1 Si and 1 F (the deepest began 1.2 Å beneath the host's top). The furthest move is 2.86 Å. Bonds between its remaining atoms that are broken: 1 Si–Si and 1 Si–F. New ones: 1 Si–Si and 1 Si–F (1.63 to 2.47 Å).", "r²SCAN": 85.0}]}, {"quantity": "the projectile's greatest depth beneath the host's highest atom, in Å", "methods_and_checks": ["Each value is from one trajectory of a neutral atom into a slab at rest, by Born–Oppenheimer dynamics in VASP in the functional that is named. It hasn't been checked against measurements."], "members": [{"member": "point 1 of an evenly scattered sequence", "note": "Its own record lists a doubt.", "r²SCAN": -2.5}, {"member": "point 2 of an evenly scattered sequence", "r²SCAN": -3.02}]}, {"quantity": "the greatest kinetic energy of any of the slab's atoms, in eV", "methods_and_checks": ["Each value is from one trajectory of a neutral atom into a slab at rest, by Born–Oppenheimer dynamics in VASP in the functional that is named. It hasn't been checked against measurements."], "members": [{"member": "point 1 of an evenly scattered sequence", "note": "Its own record lists a doubt.", "r²SCAN": 20.49}, {"member": "point 2 of an evenly scattered sequence", "r²SCAN": 3.51}]}, {"quantity": "the potential energy at the step with the greatest force on the projectile, in eV", "methods_and_checks": ["Single points in VASP on structures from one r²SCAN trajectory for each member, counted from the slab at rest and the projectile far away. All the methods share those structures, and what an impact leaves is partly chance, so their agreement doesn't make a jump between members a trend. No such energy has been checked against a measurement."], "members": [{"member": "point 1 of an evenly scattered sequence", "note": "Its own record lists a doubt.", "r²SCAN": 13.64, "r²SCAN+rVV10": 13.52, "PBEsol": 12.91, "RPBE": 13.84, "HSE06": 13.71}, {"member": "point 2 of an evenly scattered sequence", "r²SCAN": 5.99, "r²SCAN+rVV10": 5.91, "PBEsol": 5.61, "RPBE": 6.19}], "agreement": {"margin": 0.2, "all methods": {"on_each_member's_sign": {"agree": 2, "disagree": 0}, "on_each_pair's_order": {"agree": 1, "disagree": 0}}, "r²SCAN+rVV10 against r²SCAN": {"on_each_member's_sign": {"agree": 2, "disagree": 0}, "on_each_pair's_order": {"agree": 1, "disagree": 0}, "mean_difference": -0.1, "mean_absolute_difference_as_percent_of_the_mean_size": 1.0, "mean_absolute_difference_in_changes_between_members_as_percent_of_their_mean_size": 0.5}, "PBEsol against r²SCAN": {"on_each_member's_sign": {"agree": 2, "disagree": 0}, "on_each_pair's_order": {"agree": 1, "disagree": 0}, "mean_difference": -0.555, "mean_absolute_difference_as_percent_of_the_mean_size": 5.7, "mean_absolute_difference_in_changes_between_members_as_percent_of_their_mean_size": 4.6}, "RPBE against r²SCAN": {"on_each_member's_sign": {"agree": 2, "disagree": 0}, "on_each_pair's_order": {"agree": 1, "disagree": 0}, "mean_difference": 0.2, "mean_absolute_difference_as_percent_of_the_mean_size": 2.0, "mean_absolute_difference_in_changes_between_members_as_percent_of_their_mean_size": 0.0}}}]}